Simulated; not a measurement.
{"series": "Pairs of S on a site of N with a defect on a site of Al in wurtzite AlN, at the charge 0", "what_changes": "the partner", "about": "These values are gathered from the members' own records, and the series may have further members that aren't given here. A pair of members is compared in the methods that have both. The methods disagree on it if two put it in opposite orders, each by more than any stated margin, and it's otherwise too close to tell if one is within that margin. Signs are counted likewise. A percentage is null where the mean size is within the margin. Agreement between methods doesn't show that they're right.", "quantities": [{"quantity": "the relaxation volume, in Å³", "methods_and_checks": ["Plane-wave PAW DFT, from supercells' stresses, with each method on its own lattice. Against measurements, and as a share of their mean size, HSE06 missed the volumes of 12 dopants in Si, Ge, GaAs and diamond by 20% on average, the pressure shifts of 16 levels in Si, Ge, GaAs and InP by 19%, and the traceless dipoles of 6 defects in Si and diamond by 26%, with every clear sign right. Most of those levels' shifts are largely the band's own. No other host was checked, and so no oxide or nitride."], "members": [{"member": "Be on a site of Al", "HSE06": 6.7, "DD-r²SCAN": 6.9, "r²SCAN": 6.9}, {"member": "Ca on a site of Al", "HSE06": 23.9, "DD-r²SCAN": 23.9, "r²SCAN": 24.1}, {"member": "Ga on a site of Al", "HSE06": 16.5, "DD-r²SCAN": 16.2, "r²SCAN": 16.6}, {"member": "Ge on a site of Al", "HSE06": 17.5, "DD-r²SCAN": 17.3, "r²SCAN": 17.9}, {"member": "Hf on a site of Al", "HSE06": 21.1, "DD-r²SCAN": 21.2, "r²SCAN": 21.2}, {"member": "Li on a site of Al", "HSE06": 12.9, "DD-r²SCAN": 13.0, "r²SCAN": 12.9}, {"member": "Mg on a site of Al", "HSE06": 16.0, "DD-r²SCAN": 16.0, "r²SCAN": 16.2}, {"member": "Sc on a site of Al", "HSE06": 19.8, "DD-r²SCAN": 20.0, "r²SCAN": 20.0}, {"member": "Si on a site of Al", "HSE06": 13.2, "DD-r²SCAN": 13.2, "r²SCAN": 13.5}, {"member": "Ti on a site of Al", "HSE06": 17.2, "DD-r²SCAN": 17.5, "r²SCAN": 17.2}, {"member": "Zn on a site of Al", "HSE06": 14.9, "DD-r²SCAN": 14.8, "r²SCAN": 14.8}, {"member": "Zr on a site of Al", "HSE06": 22.0, "DD-r²SCAN": 22.3, "r²SCAN": 22.4}, {"member": "a vacancy of Al", "HSE06": 10.8, "DD-r²SCAN": 10.8, "r²SCAN": 10.7}], "agreement": {"margin": 0.7, "all methods": {"on_each_member's_sign": {"agree": 13, "disagree": 0}, "on_each_pair's_order": {"agree": 74, "disagree": 0, "too_close_to_tell": 4}}, "DD-r²SCAN against HSE06": {"on_each_member's_sign": {"agree": 13, "disagree": 0}, "on_each_pair's_order": {"agree": 74, "disagree": 0, "too_close_to_tell": 4}, "mean_difference": 0.0462, "mean_absolute_difference_as_percent_of_the_mean_size": 0.8, "mean_absolute_difference_in_changes_between_members_as_percent_of_their_mean_size": 3.8}, "r²SCAN against HSE06": {"on_each_member's_sign": {"agree": 13, "disagree": 0}, "on_each_pair's_order": {"agree": 74, "disagree": 0, "too_close_to_tell": 4}, "mean_difference": 0.146, "mean_absolute_difference_as_percent_of_the_mean_size": 1.1, "mean_absolute_difference_in_changes_between_members_as_percent_of_their_mean_size": 3.5}}}]}